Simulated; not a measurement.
{"series": "Pairs of N on a site of O with a defect on a site of Si in zircon-type HfSiO4, at the charge -2", "what_changes": "the partner", "about": "These values are gathered from the members' own records, and the series may have further members that aren't given here. A pair of members is compared in the methods that have both. The methods disagree on it if two put it in opposite orders, each by more than any stated margin, and it's otherwise too close to tell if one is within that margin. Signs are counted likewise. A percentage is null where the mean size is within the margin. Agreement between methods doesn't show that they're right.", "quantities": [{"quantity": "the relaxation volume with the Fermi level tied to the valence band's edge, in Å³", "methods_and_checks": ["Plane-wave PAW DFT, from supercells' stresses, with each method on its own lattice. Against measurements, and as a share of their mean size, HSE06 missed the volumes of 12 dopants in Si, Ge, GaAs and diamond by 20% on average, the pressure shifts of 16 levels in Si, Ge, GaAs and InP by 19%, and the traceless dipoles of 6 defects in Si and diamond by 26%, with every clear sign right. Most of those levels' shifts are largely the band's own. No other host was checked, and so no oxide or nitride."], "members": [{"member": "B on a site of Si", "note": "In the search this pair lay above its separated parts at every Fermi level, so it isn't bound, and would last only while they can't move.", "HSE06": -1.9, "DD-r²SCAN": -1.9, "r²SCAN": -1.9}, {"member": "P on a site of Si", "HSE06": 8.4, "DD-r²SCAN": 8.0, "r²SCAN": 8.3}], "agreement": {"margin": 0.7, "all methods": {"on_each_member's_sign": {"agree": 2, "disagree": 0}, "on_each_pair's_order": {"agree": 1, "disagree": 0}}, "DD-r²SCAN against HSE06": {"on_each_member's_sign": {"agree": 2, "disagree": 0}, "on_each_pair's_order": {"agree": 1, "disagree": 0}, "mean_difference": -0.2, "mean_absolute_difference_as_percent_of_the_mean_size": 3.9, "mean_absolute_difference_in_changes_between_members_as_percent_of_their_mean_size": 3.9}, "r²SCAN against HSE06": {"on_each_member's_sign": {"agree": 2, "disagree": 0}, "on_each_pair's_order": {"agree": 1, "disagree": 0}, "mean_difference": -0.05, "mean_absolute_difference_as_percent_of_the_mean_size": 1.0, "mean_absolute_difference_in_changes_between_members_as_percent_of_their_mean_size": 1.0}}}]}